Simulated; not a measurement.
{"property": "how strain changes a point defect's energies", "host": "monoclinic ZrO2", "formula": "ZrO2", "defect": "Ge on a site of Zr paired with Si on a site of Zr", "symbol": "Ge_Zr–Si_Zr", "method": "Plane-wave PAW DFT, in a supercell of 144 sites with one k-point away from Γ, Gaussian smearing of 0.01 eV and no symmetry, at 0 K and without vibrations, dispersion or spin–orbit coupling. Each charge starts from its own lowest site, structure and spin, which a search of many sites, rebonded shapes and random moves had found in r²SCAN and HSE06, without strain and with an older build. HSE06 relaxed the atoms to 0.005 eV/Å without strain, and to 0.01 at each strain of the series. DD-r²SCAN and r²SCAN each moved the atoms again, without strain. Each method has its own lattice and elastic constants, and its cutoff's middle is 510 eV in HSE06, 570 eV in DD-r²SCAN and 570 eV in r²SCAN. DD-r²SCAN is a dielectric-dependent global hybrid on r²SCAN, whose 20.6% of exact exchange is the inverse of r²SCAN's optical permittivity. Each relaxed cell was searched for lower electronic states, with an open shell's net spin held. A strained one starts from the unstrained structure and magnetic order, so another form may come lower under strain. Dipoles come from the stress less the perfect supercell's, averaged over the defect's own symmetry. Charged formation energies have Kumagai and Oba's correction, with r²SCAN's static permittivity and its slope in the strain. Their dipoles take the band edge's own slope, in place of the program's estimated offset.", "known_error": "Against measurements, and as a share of their mean size, HSE06 missed the volumes of 12 dopants in Si, Ge, GaAs and diamond by 20% on average, the pressure shifts of 16 levels in Si, Ge, GaAs and InP by 19%, and the traceless dipoles of 6 defects in Si and diamond by 26%, with every clear sign right. Most of those levels' shifts are largely the band's own. No other host was checked, and so no oxide or nitride.", "definitions": "Strain and stress are positive in tension. The conventional cell's a lies along x and its b in the plane of x and y, and tensors are listed as xx, yy, zz, yz, xz and xy. The elastic dipole is minus the formation energy's slope in the strain, with the atoms' chemical potentials fixed. The relaxation volume is that energy's slope in the pressure, where 1 Å³ is 6.24 meV/GPa. It's the crystal's change of volume at a fixed number of sites. An atom's listed neighbours are only its nearest, and may leave out bonds that are over about a tenth longer. A charged defect's values depend on where its electrons go, and have the Fermi level tied to the valence band's top unless they name the conduction band. Where a strain splits either edge, dipoles and slopes take its mean, while the series takes the highest valence state and the lowest conduction one. Under biaxial strain the crystal is a film on the named plane with a free face, and under uniaxial stress a bar along the named direction with free sides, both by linear elasticity. The values hold only for the printed form and its copies under the host's symmetry. Any form on an unlike site or along an unlike bond wasn't strained, though it can lie close in energy and have slopes of the other sign.", "notes": ["All the methods share a supercell and k-point that needn't have the host's symmetry. Where an unpaired electron has nearly equal orbitals to choose from, that can pick one or turn the dipole.", "At a biaxial strain of -2% in HSE06, the charge +1 may have changed its form, as an atom moved 0.59 Å and its energy is 221 meV lower than the stresses account for."], "host_crystal": {"space_group": "P2_1/c", "a_b_c_Å": {"HSE06": [5.15, 5.197, 5.323], "DD-r²SCAN": [5.135, 5.199, 5.305], "r²SCAN": [5.153, 5.225, 5.33]}, "β_in_HSE06_degrees": 99.6, "volume_per_atom_Å3": {"HSE06": 11.71, "DD-r²SCAN": 11.65, "r²SCAN": 11.8}, "bulk_modulus_GPa": {"HSE06": 203, "DD-r²SCAN": 185, "r²SCAN": 176}, "elastic_constants_in_HSE06_GPa": {"C11": 344, "C12": 177, "C13": 107, "C15": 45, "C22": 393, "C23": 170, "C25": -6, "C33": 293, "C35": 1, "C44": 87, "C46": -10, "C55": 92, "C66": 130}, "band_gap_eV": {"HSE06": 5.3, "DD-r²SCAN": 6.02, "r²SCAN": 4.15}, "gap_under_pressure_meV_per_GPa": {"HSE06": -3.6, "DD-r²SCAN": 1.9, "r²SCAN": 0.8}, "dipole_to_add_per_unit_charge_for_the_conduction_band_in_HSE06_eV": [0.1, 3.7, -3.5, 0.0, -2.1, 0.0]}, "states": [{"charge": 1, "net_spin_μB": 1, "structure_in_HSE06": {"point_group_within_0.04_Å": "1", "in_words": "One Ge has 5 O at 1.80 to 1.93 Å, and lies 0.25 Å from a site of Zr, which in the perfect crystal has 7 neighbours at a mean 2.15 Å. One Si has 4 O at 1.64 to 1.68 Å, and lies 0.58 Å from a site of Zr, which in the perfect crystal has 7 neighbours at a mean 2.15 Å. The host's other largest moves are O by 0.95 Å, O by 0.48 Å, O by 0.36 Å and O by 0.34 Å. The largest moments, in μB, are 0.54 on O and 0.36 on O.", "nearest_atoms_Å": ["Ge -0.05 -1.57 1.28", "Si 0.05 1.57 -1.28", "O -1.14 0.46 -1.49", "O -0.53 2.88 -0.49", "O 1.20 0.85 -0.31", "O -0.03 2.10 -2.87", "O -0.90 -2.92 2.10", "O -1.50 -0.45 1.06", "O 0.84 -0.36 2.42", "O 1.53 -2.38 0.54", "O -0.62 -2.14 -0.47", "O 1.45 -2.79 3.23", "O 1.91 2.69 0.53"]}, "Bader_charges_and_volumes_in_HSE06": "Ge +2.53 e and 7.1 Å³; Si +3.29 e and 3.0 Å³; the perfect host's O -1.36 e and 12.7 Å³; the perfect host's Zr +2.73 e and 9.8 Å³", "elastic_dipole_eV": {"HSE06": [-8.1, -10.5, 2.3, -0.1, -2.3, 1.8], "DD-r²SCAN": [-9.7, -12.3, 1.1, -0.4, -2.7, 2.0], "r²SCAN": [-8.5, -11.0, 1.2, 0.0, -2.3, 1.9]}, "relaxation_volume_Å3": {"HSE06": -2.4, "DD-r²SCAN": -2.5, "r²SCAN": -2.3}, "relaxation_volume_with_the_Fermi_level_at_the_conduction_band_Å3": {"HSE06": -3.0, "DD-r²SCAN": -2.2, "r²SCAN": -2.2}, "slopes_of_the_formation_energy": {"meV_per_%_of_biaxial_strain": {"(0 0 1)": {"HSE06": 198, "DD-r²SCAN": 221, "r²SCAN": 198}}, "meV_per_%_of_strain_under_uniaxial_stress": {"[1 0 0]": {"HSE06": 30, "DD-r²SCAN": 28, "r²SCAN": 26}}}}, {"charge": 0, "net_spin_μB": 0, "structure_in_HSE06": {"point_group_within_0.1_Å": "1", "in_words": "One Ge has 5 O at 1.81 to 1.93 Å, and lies 0.24 Å from a site of Zr, which in the perfect crystal has 7 neighbours at a mean 2.15 Å. One Si has 4 O at 1.64 to 1.71 Å, and lies 0.53 Å from a site of Zr, which in the perfect crystal has 7 neighbours at a mean 2.15 Å. The host's other largest moves are O by 0.74 Å, O by 0.48 Å, O by 0.41 Å and O by 0.37 Å.", "nearest_atoms_Å": ["Ge -0.07 -1.50 1.25", "Si 0.07 1.51 -1.25", "O -1.18 0.47 -1.53", "O 1.16 0.65 -0.33", "O -0.53 2.84 -0.48", "O -0.03 2.09 -2.85", "O -0.93 -2.86 2.09", "O -1.53 -0.40 1.04", "O 0.81 -0.30 2.40", "O -0.66 -2.10 -0.48", "O 1.50 -2.36 0.52", "O 1.90 2.89 0.61"]}, "Bader_charges_and_volumes_in_HSE06": "Ge +2.53 e and 7.0 Å³; Si +3.28 e and 3.1 Å³", "elastic_dipole_eV": {"HSE06": [-7.3, -15.2, 0.6, 2.5, -2.7, 5.1], "DD-r²SCAN": [-7.1, -17.3, 2.0, 2.6, -3.2, 5.2], "r²SCAN": [-6.0, -15.7, 2.2, 2.6, -3.0, 5.0]}, "relaxation_volume_Å3": {"HSE06": -3.2, "DD-r²SCAN": -1.0, "r²SCAN": -0.7}, "slopes_of_the_formation_energy": {"meV_per_%_of_biaxial_strain": {"(0 0 1)": {"HSE06": 219, "DD-r²SCAN": 254, "r²SCAN": 228}}, "meV_per_%_of_strain_under_uniaxial_stress": {"[1 0 0]": {"HSE06": -1, "DD-r²SCAN": -22, "r²SCAN": -23}}}}, {"charge": -2, "net_spin_μB": 0, "structure_in_HSE06": {"point_group_within_0.1_Å": "1", "in_words": "One Ge has 2 O at 1.88 to 1.95 Å, and lies 0.36 Å from a site of Zr, which in the perfect crystal has 7 neighbours at a mean 2.15 Å. One Si has 4 O at 1.61 to 1.68 Å, and lies 0.84 Å from a site of Zr, which in the perfect crystal has 7 neighbours at a mean 2.15 Å. The host's other largest moves are O by 0.50 Å, O by 0.50 Å and O by 0.46 Å.", "nearest_atoms_Å": ["Ge 1.06 1.55 -0.50", "Si -1.05 -1.55 0.51", "O -0.20 -0.18 0.48", "O -0.42 -2.55 -0.62", "O -0.48 -2.06 1.97", "O -2.64 -1.99 0.86", "O -0.42 2.69 -0.74", "O 0.59 0.87 -2.27"]}, "Bader_charges_and_volumes_in_HSE06": "Ge +1.45 e and 13.6 Å³; Si +3.28 e and 3.1 Å³", "elastic_dipole_eV": {"HSE06": [19.1, 7.7, 17.6, -0.3, 2.8, -1.1], "DD-r²SCAN": [22.2, 6.6, 22.5, -0.4, 2.5, -1.0], "r²SCAN": [20.6, 6.4, 21.0, -0.4, 2.5, -1.0]}, "relaxation_volume_Å3": {"HSE06": 13.0, "DD-r²SCAN": 18.7, "r²SCAN": 18.1}, "relaxation_volume_with_the_Fermi_level_at_the_conduction_band_Å3": {"HSE06": 14.1, "DD-r²SCAN": 18.1, "r²SCAN": 17.9}, "slopes_of_the_formation_energy": {"meV_per_%_of_biaxial_strain": {"(0 0 1)": {"HSE06": -91, "DD-r²SCAN": -51, "r²SCAN": -49}}, "meV_per_%_of_strain_under_uniaxial_stress": {"[1 0 0]": {"HSE06": -123, "DD-r²SCAN": -173, "r²SCAN": -155}}}}], "levels": [{"transition": "(+1/0)", "above_the_valence_band_eV": {"HSE06": 0.84, "DD-r²SCAN": 1.22, "r²SCAN": 0.24}, "growth_of_its_distance_from_the_valence_band_meV_per_GPa": {"HSE06": -5, "DD-r²SCAN": 10, "r²SCAN": 10}, "growth_of_its_distance_from_the_conduction_band_meV_per_GPa": {"HSE06": 1, "DD-r²SCAN": -8, "r²SCAN": -9}}, {"transition": "(0/-2)", "notes": ["These charges' lowest forms are different centres, on unlike sites, along unlike axes or with their parts exchanged. So this level and its shifts hold only if the defect can move from one to the other."], "above_the_valence_band_eV": {"HSE06": 3.76, "DD-r²SCAN": 4.28, "r²SCAN": 3.02}, "growth_of_its_distance_from_the_valence_band_meV_per_GPa": {"HSE06": 51, "DD-r²SCAN": 61, "r²SCAN": 59}, "growth_of_its_distance_from_the_conduction_band_meV_per_GPa": {"HSE06": -54, "DD-r²SCAN": -59, "r²SCAN": -58}}], "agreement_of_the_methods": "Each of the defect's volumes and slopes has 3 methods. Of the 15 that aren't close to zero, they differ on the sign of 2 (the shift of (+1/0) from the valence band and the shift of (+1/0) from the conduction band), and their range is a median 27% of the largest size. They differ on the order of the charges' volumes.", "series_in_HSE06": {"hydrostatic_pressure": {"volume_change_%": [-1.5, 0.0, 1.5], "pressure_GPa": [2.91, 0.0, -3.05], "band_gap_eV": [5.294, 5.296, 5.311], "charge_+1": {"change_in_formation_energy_meV": [-57, 0, 25], "the_same_at_the_conduction_band_meV": [-59, 0, 40], "mean_distance_from_Ge_to_its_5_nearest_O_Å": [1.874, 1.878, 1.882], "mean_distance_from_Si_to_its_4_nearest_O_Å": [1.656, 1.655, 1.655]}, "charge_0": {"change_in_formation_energy_meV": [-55, 0, 56], "mean_distance_from_Ge_to_its_5_nearest_O_Å": [1.874, 1.878, 1.883], "mean_distance_from_Si_to_its_4_nearest_O_Å": [1.667, 1.667, 1.667]}, "charge_-2": {"change_in_formation_energy_meV": [271, 0, -227], "mean_distance_from_Ge_to_its_2_nearest_O_Å": [1.924, 1.919, 1.916], "mean_distance_from_Si_to_its_4_nearest_O_Å": [1.645, 1.644, 1.645]}, "(+1/0)_above_the_valence_band_eV": [0.846, 0.845, 0.876], "(0/-2)_between_different_centres_above_the_valence_band_eV": [3.919, 3.756, 3.614]}, "biaxial_strain_on_(0 0 1)": {"strain_%": [-2.0, -1.0, 0.0, 1.0, 2.0], "stress_GPa": [-8.19, -4.09, 0.0, 3.97, 7.74], "volume_change_per_unit_strain": 1.05, "band_gap_eV": [5.553, 5.396, 5.296, 5.226, 5.17], "rise_of_the_valence_top_beyond_its_mean_slope_meV": [-42, -12, 0, -10, -36], "charge_+1": {"change_in_formation_energy_meV": [-939, -257, 0, 140, 171], "the_same_at_the_conduction_band_meV": [-682, -157, 0, 70, 45], "mean_distance_from_Ge_to_its_5_nearest_O_Å": [1.869, 1.873, 1.878, 1.883, 1.889], "mean_distance_from_Si_to_its_4_nearest_O_Å": [1.744, 1.658, 1.655, 1.653, 1.651]}, "charge_0": {"change_in_formation_energy_meV": [-592, -259, 0, 178, 270], "mean_distance_from_Ge_to_its_5_nearest_O_Å": [1.868, 1.873, 1.878, 1.884, 1.889], "mean_distance_from_Si_to_its_4_nearest_O_Å": [1.672, 1.668, 1.667, 1.666, 1.666]}, "charge_-2": {"change_in_formation_energy_meV": [105, 72, 0, -112, -265], "mean_distance_from_Ge_to_its_2_nearest_O_Å": [1.919, 1.92, 1.919, 1.915, 1.91], "mean_distance_from_Si_to_its_4_nearest_O_Å": [1.642, 1.643, 1.644, 1.646, 1.646]}, "(+1/0)_above_the_valence_band_eV": [1.192, 0.842, 0.845, 0.882, 0.943], "(0/-2)_between_different_centres_above_the_valence_band_eV": [4.104, 3.922, 3.756, 3.611, 3.488]}, "uniaxial_stress_along_[1 0 0]": {"strain_%": [-1.0, 0.0, 1.0], "stress_GPa": [-2.3, 0.0, 2.43], "volume_change_per_unit_strain": 0.47, "band_gap_eV": [5.296, 5.296, 5.285], "charge_+1": {"change_in_formation_energy_meV": [-34, 0, 20], "the_same_at_the_conduction_band_meV": [-34, 0, 9], "mean_distance_from_Ge_to_its_5_nearest_O_Å": [1.876, 1.878, 1.879], "mean_distance_from_Si_to_its_4_nearest_O_Å": [1.657, 1.655, 1.653]}, "charge_0": {"change_in_formation_energy_meV": [0, 0, -4], "mean_distance_from_Ge_to_its_5_nearest_O_Å": [1.877, 1.878, 1.88], "mean_distance_from_Si_to_its_4_nearest_O_Å": [1.669, 1.667, 1.665]}, "charge_-2": {"change_in_formation_energy_meV": [126, 0, -122], "mean_distance_from_Ge_to_its_2_nearest_O_Å": [1.927, 1.919, 1.912], "mean_distance_from_Si_to_its_4_nearest_O_Å": [1.645, 1.644, 1.644]}, "(+1/0)_above_the_valence_band_eV": [0.879, 0.845, 0.821], "(0/-2)_between_different_centres_above_the_valence_band_eV": [3.818, 3.756, 3.696]}}, "run_times": ["HSE06 relaxation and search for lower states of the perfect supercell, in the DFT code (144 atoms): 37 s on one H200.", "HSE06 relaxation and search for lower states, in the DFT code, 4 runs (144 atoms): 34 to 39 s each on one H100.", "HSE06 relaxations and searches for lower states under strain of the perfect supercell, in the DFT code, 2 runs (144 atoms): 54 to 107 s each on one H100.", "HSE06 relaxations and searches for lower states under strain of the perfect supercell, in the DFT code (144 atoms): 51 s on one H200.", "HSE06 relaxations and searches for lower states under strain, in the DFT code, 3 runs (144 atoms): 206 to 223 s each on one H100.", "DD-r²SCAN relaxation and search for lower states of the perfect supercell, in the DFT code (144 atoms): 49 s on one H200.", "DD-r²SCAN relaxation and search for lower states, in the DFT code, 3 runs (144 atoms): 45 to 47 s each on one H100.", "r²SCAN relaxation and search for lower states of the perfect supercell, in the DFT code (144 atoms): 147 s on 8 vCPUs (AMD EPYC).", "r²SCAN relaxation and search for lower states, in the DFT code, 3 runs (144 atoms): 261 to 287 s each on 8 vCPUs (AMD EPYC 9755)."]}